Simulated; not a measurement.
{"formula": "Mg3Mo2O8(OH)2", "space_group": "P2_1/c", "property": "Bader charges", "method": {"name": "r²SCAN, with Bader's analysis of the density", "program": "our DFT code", "known_error": "In our tests on over 100 crystals, our DFT code's and VASP's mean charges of an element differed by 0.01 e in the median, and by about 0.3 e at most, in perchlorates, where our DFT code's match a calculation with all the electrons."}, "notes": ["Sites are numbered by element in the order of the structure's list, and are given only where an element's atoms differ by 0.05 e or more.", "A Bader charge is not an oxidation state: in a salt it's usually smaller, and in an alloy it also counts how the atoms share the space.", "Our own script averages the atoms' charges, and gives any maximum of the density on a bond between two like atoms of a non-metal or metalloid to those atoms.", "The remaining notes are on the crystal's structure and ground state.", "In a wide-gap oxide of Ti, V, Nb, Ta, Mo or W, the gap in r²SCAN is typically 0 to 15% below the measured edge of absorption, by our tests."], "structure": {"cell": {"a": 5.337, "b": 14.672, "c": 6.766, "beta": 127.63}, "sites": [["Mg", "2a", 0, 0, 0], ["Mg", "4e", 0.4119, 0.0992, 0.5172], ["Mo", "4e", 0.3964, 0.6537, 0.3759], ["O", "4e", 0.0212, 0.6416, 0.0881], ["O", "4e", 0.1922, 0.5245, 0.8573], ["O", "4e", 0.3129, 0.1095, 0.1505], ["O", "4e", 0.3999, 0.5887, 0.601], ["O", "4e", 0.4571, 0.7312, 0.9572], ["H", "4e", 0.0691, 0.5553, 0.8978]], "relaxed_in": "r²SCAN", "starting_structure": "a guess, made by putting other elements into another crystal's structure, and relaxing or resizing it with learned potentials"}, "values": {"mean_charges_e": {"Mg": 1.77, "Mo": 2.76, "O": -1.2, "H": 0.6}, "charges_of_unlike_sites_e": {"O1": -1.09, "O2": -1.47, "O3": -1.19, "O4": -1.19, "O5": -1.08}, "mean_basin_volumes_Å3": {"Mg": 4.7, "Mo": 11.1, "O": 16.9, "H": 2.0}}, "ground_state": {"method": "r²SCAN", "program": "our DFT code", "energy_above_hull_meV_per_atom": 0, "magnetic_order": "none"}, "run_times": {"this_property": ["Our DFT code, r²SCAN single point with Bader charges (34 atoms, 96 k-points): 9 s on 16 vCPUs (AMD EPYC)."]}}